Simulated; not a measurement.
{"material": "Ia-3 Lu₂O₃(110) on Pm-3m LaAlO₃(110)", "family": "junctions of semiconductors and insulators", "design": {"substrate": "LaAlO3 Pm-3m", "film": "Lu2O3", "fit": 1}, "method": "One abrupt interface between two stoichiometric slabs in vacuum, at 0 K, with the film strained to the substrate. Indices are on the axes of each space group's standard setting. Each crystal was relaxed beforehand in r²SCAN+rVV10 in VASP. The learned potential PET-MAD ranked its faces and endings, and with D3 chose the arrangement, and but for magnetic metals and some other magnets set the film's thinning and inner displacements and each slab's far face, which DFT holds as they are. r²SCAN+rVV10 in our DFT code (PAW, 480 eV, dipole correction) relaxed up to 6 Å on each side of the interface, and the same atoms of each slab alone, for up to three pairs of endings. The values are those of the pair with the highest work of separation less the cost of its two cuts, which is the potential's less what the bare slabs gain in DFT. Band edges are those of the unstrained bulk crystals in HSE06, plus any spin–orbit shift from r²SCAN in VASP, lined up by the atoms' potentials in each slab's middle, and followed to the interface along any field there.", "check_against_measurements": {"summary": "The valence offsets were compared with published measurements on 103 pairs, whatever face was measured, and the conduction offsets on 40, many of them derived from measured gaps. They were 0.91 and 0.93 eV off (root mean square). Half of the valence offsets were within 0.38 eV, but 19 missed by over 1 eV, and the worst by 3.9 eV. Sorted afterwards, those with a face that is said to be made neutral by a partly filled plane, or with a warning of a field, did no better than predicting no change, and those with a gap of over 6 eV were about 1.2 eV off. The work and the dipole are unchecked. About a fifth of the library was added after this comparison: most of its magnets, ordered alloys and semimetals, every crystal of over 24 atoms, and those with Pr, Nd or a noble gas.", "properties": {"valence offset": {"bar": "missed, with a mean error in a change of 0.92 eV, against a bar of 0.35 and 1.76 for predicting no change", "least_change_taken_as_resolved": "0.95 eV"}, "conduction offset": {"bar": "missed, with a mean error in a change of 0.70 eV, against a bar of 0.35 and 1.42 for predicting no change", "least_change_taken_as_resolved": "0.95 eV"}}}, "warnings": ["The 4f electrons of Lu are held in the core, as for a trivalent atom, by pslibrary's PAW files with an added f projector that was set by agreement with VASP.", "Only those faces of Lu₂O₃ that have small cells were tried, so it may have one of lower energy.", "Nothing tests how far the two crystals would react in time, or whether this interface could be grown. Other faces, endings or oxygen contents can give very different values."], "caution": "Some of these results are doubtful; see the notes after them.", "substrate": {"formula": "LaAlO3", "space_group": "Pm-3m", "face": "(110)", "cells_in_the_ending": 1, "outer_planes_before_relaxing": "O, LaAlO at 1.3 Å, O₂ at 2.7 Å (the cut goes through a plane of O₂, and leaves it partly filled, with O)", "on_the_relaxed_bare_face": "each element's outermost atom lies at a depth of 0.0 Å for O, 0.9 Å for La and 1.1 Å for Al", "hse06_gap_eV": 4.87, "r2scan_rvv10_gap_without_spin_orbit_coupling_eV": 4.0, "spin_orbit_coupling_included": true, "bare_ionisation_energy_eV": 7.39, "bare_electron_affinity_eV": 2.52}, "film": {"formula": "Lu2O3", "space_group": "Ia-3", "face": "(110)", "cells_in_the_ending": 1, "outer_planes_before_relaxing": "LuO₃, Lu₃O₂ at 0.4 Å, O at 0.6 Å, Lu₃O₃ at 2.0 Å", "on_the_relaxed_bare_face": "each element's outermost atom lies at a depth of 0.0 Å for O and 0.2 Å for Lu", "note": "The lattice lengths are the unstrained crystal's, and the bare levels the strained film's.", "hse06_gap_eV": 5.72, "r2scan_rvv10_gap_without_spin_orbit_coupling_eV": 4.64, "spin_orbit_coupling_included": true, "bare_ionisation_energy_eV": 6.28, "bare_electron_affinity_eV": 0.56}, "fit": "1 cell of Lu₂O₃(110) on 4 of LaAlO₃(110), with [1-11] along [1-12], in 80.6 Å² and 240 atoms; the film is strained by +4.3% and +4.3% in the plane and −3.2% along its normal", "values": {"valence_offset_eV": 0.29, "conduction_offset_eV": 1.14, "work_of_separation_J_per_m2": 1.85, "shortest_distance_across_A": 2.12, "interface_dipole_eV": -0.83, "alignment": "staggered (type II), with the lower conduction edge in LaAlO₃ and the higher valence edge in Lu₂O₃"}, "standard_errors": {"valence_offset_eV": 0.04, "conduction_offset_eV": 0.04, "interface_dipole_eV": 0.05, "shortest_distance_across_A": 0.03}, "definitions": {"valence_offset_eV": "The film's valence edge less the substrate's.", "conduction_offset_eV": "The film's conduction edge less the substrate's.", "work_of_separation_J_per_m2": "The energy to part the interface into two relaxed slabs, with the film still strained.", "shortest_distance_across_A": "The shortest distance between an atom of the substrate and one of the film.", "interface_dipole_eV": "How far joining raises the film's levels against the substrate's, from where a common vacuum level puts them.", "standard_errors": "Rough allowances for tied endings, a field in a slab, charge in r²SCAN's bands or a semimetal's gap on the k-mesh. They aren't statistical, and leave out the method's own error."}, "search": ["the learned potential PET-MAD, with D3's dispersion, relaxed 32 placings of 2 pairs of endings, and has a work of separation of 1.89 J/m² for this one", "LaAlO₃ ends, before relaxing and in one cell of its face, in O, LaAlO at 1.3 Å, O₂ at 2.7 Å (the cut goes through a plane of O₂, and leaves it partly filled, with O)", "Lu₂O₃ ends, before relaxing and in one cell of its face, in LuO₃, Lu₃O₂ at 0.4 Å, O at 0.6 Å, Lu₃O₃ at 2.0 Å"], "other_endings": ["in the same DFT with Lu₂O₃ ending in Lu₃O₃, LuO₃ at 0.4 Å, LuO₃ at 1.8 Å, Lu₃O₂ at 2.2 Å, which ranks 0.00 J/m² behind: valence offset +0.36 eV, conduction offset +1.21 eV, dipole −0.92 eV and work of separation 1.85 J/m², with a bare ionisation energy of 6.11 eV for Lu₂O₃ and Lu–O nearest across (its joined cell's furthest atom, of O, moved 0.47 Å)", "another pair of endings ties with the first, in this ranking or in the potential's alone, so its values could have come first"], "bonding": "shortest distance across 2.12 Å (Lu–O, the film's atom first); contacts within 1.17 times their covalent radii and 0.7 Å of both atoms' shortest: Lu–O 5.0 per nm² at 2.12–2.16 Å, O–La 3.7 per nm² at 2.39–2.40 Å", "structure": {"cell_A": [[7.55, 5.338, 0.0], [-7.55, 5.338, 0.0], [0.0, 0.0, 50.4]], "symbols": "O La Al O O O La Al O O O La Al O O O La Al O O O La Al O O O La Al O O O La Al O O O La Al O O O La Al O O O La Al O O O La Al O O O La Al O O O La Al O O O La Al O O O La Al O O O La Al O O O La Al O O O La Al O O O La Al O O O La Al O O O La Al O O O La Al O O O La Al O O O La Al O O O La Al O O O La Al O O O La Al O O O La Al O O Lu O O O Lu Lu O O O Lu O Lu O O Lu Lu O O Lu O Lu O O O Lu Lu O O O Lu O Lu O O Lu Lu O O Lu O Lu O O O Lu Lu O O O Lu O Lu O O Lu Lu O O Lu O Lu O O O Lu Lu O O O Lu O Lu O O Lu Lu O O Lu O Lu O O O Lu Lu O O O Lu O Lu O O Lu Lu O O Lu O", "substrate_atoms": 140, "positions_from_the_learned_potential_A": [[5.66, 4.32, 7.14], [3.78, 5.28, 8.11], [-1.89, 8.16, 8.22], [-3.77, 7.87, 8.04], [-1.89, 6.62, 9.35], [-1.89, 9.23, 9.67], [-3.78, 7.99, 10.85], [5.66, 5.34, 10.83], [3.78, 5.36, 10.83], [5.66, 4.06, 12.23], [-1.89, 6.72, 12.12], [-3.77, 5.34, 13.5], [-1.89, 8.01, 13.5], [-3.77, 8.01, 13.5], [-1.89, 6.67, 14.84], [5.66, 4.0, 14.84], [-3.77, 8.01, 16.17], [-1.89, 5.34, 16.17], [-3.77, 5.34, 16.17], [-1.89, 9.34, 17.51], [-1.89, 6.67, 17.51], [-3.77, 5.34, 18.84], [-1.89, 8.01, 18.84], [-3.77, 8.01, 18.84], [-1.88, 6.74, 20.25], [5.62, 4.07, 20.1], [-3.78, 7.96, 21.44], [-1.87, 5.32, 21.54], [-3.77, 5.38, 21.53], [-1.95, 9.19, 22.65], [-1.83, 6.51, 23.09], [-3.77, 5.32, 24.44], [-1.91, 8.11, 24.05], [-3.78, 7.83, 24.19], [5.53, 4.18, 25.27], [1.89, 4.32, 7.14], [0.0, 5.28, 8.11], [1.89, 2.82, 8.22], [0.0, 2.53, 8.04], [-5.66, 6.62, 9.35], [1.89, 3.9, 9.67], [-0.0, 2.65, 10.85], [1.89, 5.34, 10.83], [0.0, 5.36, 10.83], [1.89, 4.06, 12.23], [1.89, 1.38, 12.12], [0.0, 0.0, 13.5], [1.89, 2.67, 13.5], [0.0, 2.67, 13.5], [1.89, 1.33, 14.84], [1.89, 4.0, 14.84], [-0.0, 2.67, 16.17], [-5.66, 5.34, 16.17], [0.0, 0.0, 16.17], [1.89, 4.0, 17.51], [1.89, 1.33, 17.51], [0.0, 0.0, 18.84], [1.89, 2.67, 18.84], [-0.0, 2.67, 18.84], [1.89, 1.39, 20.25], [1.92, 4.07, 20.1], [0.01, 2.64, 21.48], [-5.68, 5.33, 21.57], [0.0, 10.64, 21.41], [1.94, 3.86, 22.64], [-5.71, 6.5, 23.08], [0.02, 10.62, 24.76], [1.89, 2.76, 24.04], [0.05, 2.58, 24.27], [1.96, 4.2, 25.22], [-5.66, 4.32, 7.14], [0.0, 10.61, 8.11], [1.89, 8.16, 8.22], [0.0, 7.87, 8.04], [1.89, 6.62, 9.35], [1.89, 9.23, 9.67], [-0.0, 7.99, 10.85], [-5.66, 5.34, 10.83], [0.0, 0.02, 10.83], [-5.66, 4.06, 12.23], [1.89, 6.72, 12.12], [0.0, 5.34, 13.5], [1.89, 8.01, 13.5], [-0.0, 8.01, 13.5], [1.89, 6.67, 14.84], [-5.66, 4.0, 14.84], [0.0, 8.01, 16.17], [1.89, 5.34, 16.17], [0.0, 5.34, 16.17], [1.89, 9.34, 17.51], [1.89, 6.67, 17.51], [0.0, 5.34, 18.84], [1.89, 8.01, 18.84], [0.0, 8.01, 18.84], [1.88, 6.73, 20.25], [-5.62, 4.06, 20.11], [-0.01, 8.01, 21.48], [1.85, 5.33, 21.51], [-0.0, 5.32, 21.44], [1.89, 9.18, 22.66], [1.77, 6.52, 23.08], [-0.03, 5.35, 24.52], [1.89, 8.08, 24.04], [-0.04, 7.97, 24.29], [-5.58, 4.02, 25.3], [-1.89, 4.32, 7.14], [-3.77, 5.28, 8.11], [-1.89, 2.82, 8.22], [3.78, 7.87, 8.04], [5.66, 6.62, 9.35], [-1.89, 3.9, 9.67], [3.77, 7.99, 10.85], [-1.89, 5.34, 10.83], [-3.77, 5.36, 10.83], [-1.89, 4.06, 12.23], [-1.89, 1.38, 12.12], [3.77, 5.34, 13.5], [-1.89, 2.67, 13.5], [3.77, 8.01, 13.5], [5.66, 6.67, 14.84], [-1.89, 4.0, 14.84], [3.77, 8.01, 16.17], [5.66, 5.34, 16.17], [3.77, 5.34, 16.17], [-1.89, 4.0, 17.51], [5.66, 6.67, 17.51], [3.77, 5.34, 18.84], [-1.89, 2.67, 18.84], [3.77, 8.01, 18.84], [-1.88, 1.4, 20.25], [-1.92, 4.07, 20.09], [-3.78, 2.72, 21.42], [5.7, 5.33, 21.53], [3.77, 5.43, 21.57], [-1.87, 3.82, 22.62], [5.79, 6.47, 23.09], [3.76, 5.32, 24.05], [-1.85, 2.72, 24.01], [3.78, 7.77, 24.11], [-1.92, 4.06, 25.19], [3.37, 6.54, 43.1], [-5.49, 5.78, 43.16], [-1.89, 5.05, 43.26], [1.6, 7.81, 43.08], [-0.06, 6.3, 42.94], [-0.03, 0.87, 42.94], [-1.59, 7.75, 42.82], [1.93, 5.09, 42.89], [5.4, 5.65, 43.0], [-3.44, 6.52, 42.8], [-0.12, 2.55, 41.72], [-5.44, 4.0, 41.69], [3.92, 7.86, 41.56], [3.56, 2.93, 41.42], [5.54, 3.97, 41.47], [-1.9, 3.95, 41.41], [0.09, 10.34, 41.26], [-0.21, 5.38, 41.02], [1.61, 3.93, 41.13], [-3.62, 5.36, 41.02], [-0.33, 1.32, 39.74], [-1.67, 7.82, 39.72], [1.78, 8.28, 39.76], [5.29, 5.4, 39.6], [3.74, 7.0, 39.54], [-3.78, 7.05, 39.56], [2.21, 5.39, 39.52], [-1.82, 2.88, 39.39], [1.58, 2.45, 39.38], [0.23, 6.7, 39.36], [-3.92, 5.4, 38.11], [-1.65, 9.32, 38.01], [0.14, 0.1, 38.03], [-0.21, 5.05, 37.9], [1.85, 9.35, 37.8], [1.85, 4.01, 37.8], [3.91, 2.97, 37.7], [3.57, 7.92, 37.57], [-2.19, 4.04, 37.58], [0.07, 7.96, 37.49], [-4.08, 6.67, 36.26], [2.11, 5.55, 36.22], [5.54, 5.12, 36.22], [1.5, 2.62, 36.09], [-0.04, 1.02, 36.04], [-0.04, 6.3, 36.05], [-1.58, 2.62, 35.99], [-5.62, 5.12, 35.88], [-2.19, 5.55, 35.87], [4.0, 6.68, 35.83], [-0.15, 7.95, 34.6], [2.12, 4.04, 34.51], [-3.63, 7.92, 34.53], [-3.99, 2.98, 34.39], [-1.92, 4.01, 34.29], [5.62, 4.01, 34.29], [0.13, 5.04, 34.2], [7.33, 5.44, 34.06], [1.58, 9.31, 34.08], [3.84, 5.4, 33.98], [-0.3, 6.68, 32.75], [-1.66, 2.47, 32.72], [1.77, 2.9, 32.71], [-2.27, 5.4, 32.59], [-3.81, 7.0, 32.54], [3.74, 7.06, 32.54], [-5.36, 5.4, 32.49], [-1.84, 8.23, 32.37], [1.6, 7.81, 32.36], [0.23, 1.35, 32.33], [3.64, 5.4, 31.1], [-1.64, 3.99, 30.98], [0.14, 5.46, 31.01], [-0.21, 10.38, 30.86], [1.86, 4.01, 30.79], [1.83, 9.36, 30.76], [-3.64, 3.0, 30.69], [3.57, 2.55, 30.56], [5.33, 4.04, 30.59], [0.09, 2.6, 30.44], [3.46, 6.73, 29.2], [-5.45, 5.53, 29.11], [-1.97, 5.14, 29.16], [1.5, 7.97, 29.06], [-0.02, 6.36, 28.96], [-0.06, 0.95, 28.9], [-1.58, 7.94, 28.95], [1.9, 5.16, 28.88], [5.34, 5.54, 28.82], [-3.58, 6.69, 28.72], [-0.16, 2.64, 27.58], [-5.34, 4.04, 27.45], [-3.64, 2.64, 27.53], [3.54, 3.09, 27.56], [5.52, 3.99, 27.41], [-1.94, 3.95, 27.32], [0.04, 10.23, 27.11], [-0.09, 5.47, 26.9], [1.54, 3.86, 27.27], [-3.69, 5.44, 26.84]], "relaxed_positions_A": [[5.66, 4.32, 7.14], [3.78, 5.28, 8.11], [-1.89, 8.16, 8.22], [-3.77, 7.87, 8.04], [-1.89, 6.62, 9.35], [-1.89, 9.23, 9.67], [-3.78, 7.99, 10.85], [5.66, 5.34, 10.83], [3.78, 5.36, 10.83], [5.66, 4.06, 12.23], [-1.89, 6.72, 12.12], [-3.77, 5.34, 13.5], [-1.89, 8.01, 13.5], [-3.77, 8.01, 13.5], [-1.89, 6.67, 14.84], [5.66, 4.0, 14.84], [-3.77, 8.01, 16.17], [-1.89, 5.34, 16.17], [-3.77, 5.34, 16.17], [-1.89, 9.34, 17.51], [-1.89, 6.67, 17.51], [-3.77, 5.34, 18.84], [-1.89, 8.01, 18.84], [-3.77, 8.01, 18.84], [-1.88, 6.74, 20.26], [5.62, 4.07, 20.1], [-3.78, 7.94, 21.45], [-1.87, 5.31, 21.55], [-3.77, 5.39, 21.54], [-1.95, 9.19, 22.66], [-1.83, 6.52, 23.1], [-3.77, 5.32, 24.45], [-1.91, 8.12, 24.07], [-3.78, 7.83, 24.18], [5.53, 4.18, 25.28], [1.89, 4.32, 7.14], [0.0, 5.28, 8.11], [1.89, 2.82, 8.22], [0.0, 2.53, 8.04], [-5.66, 6.62, 9.35], [1.89, 3.9, 9.67], [-0.0, 2.65, 10.85], [1.89, 5.34, 10.83], [0.0, 5.36, 10.83], [1.89, 4.06, 12.23], [1.89, 1.38, 12.12], [0.0, 0.0, 13.5], [1.89, 2.67, 13.5], [0.0, 2.67, 13.5], [1.89, 1.33, 14.84], [1.89, 4.0, 14.84], [0.0, 2.67, 16.17], [-5.66, 5.34, 16.17], [0.0, 0.0, 16.17], [1.89, 4.0, 17.51], [1.89, 1.33, 17.51], [0.0, 0.0, 18.84], [1.89, 2.67, 18.84], [0.0, 2.67, 18.84], [1.89, 1.39, 20.26], [1.93, 4.07, 20.1], [0.01, 2.62, 21.51], [-5.68, 5.32, 21.58], [0.01, 10.64, 21.42], [1.94, 3.86, 22.65], [-5.72, 6.51, 23.1], [0.03, 10.61, 24.75], [1.89, 2.77, 24.06], [0.04, 2.59, 24.27], [1.96, 4.21, 25.23], [-5.66, 4.32, 7.14], [0.0, 10.61, 8.11], [1.89, 8.16, 8.22], [0.0, 7.87, 8.04], [1.89, 6.62, 9.35], [1.89, 9.23, 9.67], [-0.0, 7.99, 10.85], [-5.66, 5.34, 10.83], [0.0, 0.02, 10.83], [-5.66, 4.06, 12.23], [1.89, 6.72, 12.12], [0.0, 5.34, 13.5], [1.89, 8.01, 13.5], [0.0, 8.01, 13.5], [1.89, 6.67, 14.84], [-5.66, 4.0, 14.84], [0.0, 8.01, 16.17], [1.89, 5.34, 16.17], [0.0, 5.34, 16.17], [1.89, 9.34, 17.51], [1.89, 6.67, 17.51], [0.0, 5.34, 18.84], [1.89, 8.01, 18.84], [0.0, 8.01, 18.84], [1.87, 6.73, 20.25], [-5.62, 4.06, 20.12], [-0.0, 8.0, 21.51], [1.85, 5.33, 21.51], [-0.01, 5.31, 21.45], [1.9, 9.19, 22.69], [1.76, 6.52, 23.08], [-0.04, 5.34, 24.52], [1.9, 8.08, 24.06], [-0.04, 7.98, 24.3], [-5.58, 4.01, 25.33], [-1.89, 4.32, 7.14], [-3.77, 5.28, 8.11], [-1.89, 2.82, 8.22], [3.78, 7.87, 8.04], [5.66, 6.62, 9.35], [-1.89, 3.9, 9.67], [3.77, 7.99, 10.85], [-1.89, 5.34, 10.83], [-3.77, 5.36, 10.83], [-1.89, 4.06, 12.23], [-1.89, 1.38, 12.12], [3.77, 5.34, 13.5], [-1.89, 2.67, 13.5], [3.77, 8.01, 13.5], [5.66, 6.67, 14.84], [-1.89, 4.0, 14.84], [3.77, 8.01, 16.17], [5.66, 5.34, 16.17], [3.77, 5.34, 16.17], [-1.89, 4.0, 17.51], [5.66, 6.67, 17.51], [3.77, 5.34, 18.84], [-1.89, 2.67, 18.84], [3.77, 8.01, 18.84], [-1.88, 1.4, 20.26], [-1.92, 4.08, 20.09], [-3.78, 2.71, 21.44], [5.7, 5.33, 21.53], [3.77, 5.44, 21.56], [-1.88, 3.82, 22.64], [5.79, 6.48, 23.09], [3.76, 5.29, 24.04], [-1.86, 2.72, 24.03], [3.78, 7.75, 24.12], [-1.92, 4.05, 25.22], [3.36, 6.59, 43.05], [-5.5, 5.82, 43.11], [-1.9, 5.1, 43.21], [1.6, 7.85, 43.03], [-0.07, 6.34, 42.89], [-0.03, 0.92, 42.88], [-1.6, 7.8, 42.76], [1.92, 5.13, 42.84], [5.39, 5.69, 42.95], [-3.45, 6.56, 42.75], [-0.12, 2.59, 41.67], [-5.45, 4.05, 41.64], [3.91, 7.9, 41.5], [3.56, 2.98, 41.37], [5.54, 4.02, 41.42], [-1.9, 4.0, 41.36], [0.09, 10.38, 41.2], [-0.21, 5.42, 40.97], [1.6, 3.97, 41.08], [-3.62, 5.4, 40.97], [-0.34, 1.36, 39.69], [-1.68, 7.86, 39.67], [1.77, 8.33, 39.71], [5.28, 5.44, 39.55], [3.73, 7.05, 39.49], [-3.79, 7.1, 39.51], [2.2, 5.44, 39.47], [-1.82, 2.93, 39.34], [1.57, 2.49, 39.32], [0.23, 6.75, 39.3], [-3.92, 5.44, 38.06], [-1.66, 9.36, 37.96], [0.13, 0.14, 37.97], [-0.22, 5.09, 37.84], [1.85, 9.39, 37.75], [1.85, 4.05, 37.75], [3.9, 3.02, 37.65], [3.56, 7.96, 37.52], [-2.2, 4.08, 37.53], [0.07, 8.01, 37.43], [-4.08, 6.72, 36.21], [2.1, 5.59, 36.17], [5.54, 5.16, 36.16], [1.5, 2.67, 36.04], [-0.05, 1.06, 35.99], [-0.05, 6.35, 36.0], [-1.59, 2.66, 35.94], [-5.62, 5.16, 35.83], [-2.2, 5.59, 35.82], [4.0, 6.72, 35.78], [-0.15, 8.0, 34.55], [2.12, 4.09, 34.46], [-3.63, 7.96, 34.47], [-3.99, 3.03, 34.34], [-1.93, 4.05, 34.24], [5.62, 4.06, 34.24], [0.13, 5.08, 34.15], [7.32, 5.48, 34.01], [1.57, 9.36, 34.03], [3.84, 5.45, 33.93], [-0.31, 6.72, 32.7], [-1.66, 2.52, 32.67], [1.76, 2.95, 32.66], [-2.27, 5.44, 32.54], [-3.81, 7.05, 32.49], [3.74, 7.1, 32.49], [-5.36, 5.44, 32.44], [-1.85, 8.28, 32.32], [1.59, 7.85, 32.31], [0.23, 1.39, 32.28], [3.64, 5.44, 31.06], [-1.64, 4.03, 30.96], [0.13, 5.48, 30.98], [-0.21, 10.43, 30.81], [1.85, 4.06, 30.78], [1.83, 9.4, 30.74], [-3.66, 3.04, 30.68], [3.56, 2.61, 30.52], [5.32, 4.08, 30.56], [0.09, 2.65, 30.42], [3.44, 6.77, 29.21], [-5.45, 5.57, 29.1], [-1.97, 5.19, 29.15], [1.51, 8.0, 29.05], [-0.02, 6.4, 28.95], [-0.06, 0.98, 28.9], [-1.59, 7.98, 28.94], [1.89, 5.21, 28.88], [5.34, 5.58, 28.81], [-3.57, 6.73, 28.71], [-0.15, 2.68, 27.59], [-5.33, 4.09, 27.48], [-3.62, 2.74, 27.62], [3.55, 3.14, 27.56], [5.53, 4.03, 27.42], [-1.93, 4.0, 27.34], [0.04, 10.27, 27.12], [-0.09, 5.48, 26.91], [1.54, 3.9, 27.29], [-3.69, 5.47, 26.85]], "largest_force_eV_per_A": 0.032}, "notes_on_the_results": {"known_limit": "Where our DFT code holds a lanthanide's 4f shell in the core, it uses pslibrary's PAW files with an added f projector. That projector was set by agreement with VASP, so a repeat in VASP isn't wholly independent. ", "warnings": ["LaAlO₃'s bare levels, and so the dipole, are those of its partly filled plane, and may be far from a real surface's. So may the line-up, where the crystals hardly bond.", "In the slab of Lu₂O₃, the elements' potentials have shifted from the bulk's by amounts that differ by 0.39 eV, and their mean places its edges."]}, "run_times": ["structure search with the learned potential PET-MAD and D3 (240 atoms): 839 s on 16 vCPUs (AMD EPYC).", "r²SCAN+rVV10 potentials and edges of a bulk crystal in our DFT code (5 atoms): 4 s on 16 vCPUs (AMD EPYC).", "HSE06 band edges of a bulk crystal in our DFT code (5 atoms): 5 s on 16 vCPUs (AMD EPYC).", "r²SCAN+rVV10 potentials and edges of a bulk crystal in our DFT code (40 atoms): 13 s on 16 vCPUs (AMD EPYC).", "HSE06 band edges of a bulk crystal in our DFT code (40 atoms): 102 s on 60 vCPUs (AMD EPYC).", "r²SCAN+rVV10 relaxation of a slab in our DFT code, 4 runs (100 to 240 atoms): 199 to 4,368 s each on 16 vCPUs (AMD EPYC, Intel Xeon).", "r²SCAN+rVV10 single point of a slab in our DFT code, 2 runs (240 atoms): 1,050 to 1,059 s each on 60 vCPUs (Intel Xeon).", "r²SCAN+rVV10 relaxation of a slab in our DFT code (140 atoms): 56 s on 16 vCPUs (AMD EPYC).", "r²SCAN+rVV10 single point of a slab in our DFT code (140 atoms): 109 s on 16 vCPUs (AMD EPYC).", "r²SCAN+rVV10 single point of a slab in our DFT code, 2 runs (100 atoms): 521 to 589 s each on 16 vCPUs (Intel Xeon)."]}